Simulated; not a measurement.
{"formula": "P15H", "space_group": "P-1", "property": "Bader charges", "method": {"name": "r²SCAN+rVV10, with Bader's analysis of the density", "program": "our DFT code", "known_error": "In our tests on over 100 crystals, our DFT code's and VASP's mean charges of an element differed by 0.01 e in the median, and by about 0.3 e at most, in perchlorates, where our DFT code's match a calculation with all the electrons."}, "notes": ["Sites are numbered by element in the order of the structure's list, and are given only where an element's atoms differ by 0.05 e or more.", "A Bader charge is not an oxidation state: in a salt it's usually smaller, and in an alloy it also counts how the atoms share the space.", "Our own script averages the atoms' charges, and gives any maximum of the density on a bond between two like atoms of a non-metal or metalloid to those atoms.", "The remaining notes are on the crystal's structure and ground state.", "The gap in r²SCAN+rVV10 is typically 20 to 30% too narrow, by our tests."], "values": {"mean_charges_e": {"P": 0.03, "H": -0.46}, "charges_of_unlike_sites_e": {"P1": -0.01, "P2": -0.01, "P3": 0.02, "P4": -0.01, "P5": 0.51, "P6": -0.02, "P7": 0.02, "P8": -0.01, "P9": 0.0, "P10": -0.02, "P11": 0.01, "P12": 0.0, "P13": 0.0, "P14": -0.01, "P15": -0.02}, "mean_basin_volumes_Å3": {"P": 21.3, "H": 9.4}}, "structure": {"cell": {"a": 7.032, "b": 9.065, "c": 11.281, "alpha": 100.23, "beta": 99.96, "gamma": 106.58}, "sites": [["P", "2i", 0.0099, 0.3248, 0.4031], ["P", "2i", 0.0487, 0.5043, 0.8508], ["P", "2i", 0.0343, 0.9303, 0.656], ["P", "2i", 0.0893, 0.7235, 0.2877], ["P", "2i", 0.1145, 0.9567, 0.8579], ["P", "2i", 0.2277, 0.6344, 0.7396], ["P", "2i", 0.2261, 0.4153, 0.1516], ["P", "2i", 0.2559, 0.7996, 0.1489], ["P", "2i", 0.2995, 0.4279, 0.3548], ["P", "2i", 0.325, 0.0085, 0.5987], ["P", "2i", 0.3287, 0.6769, 0.4296], ["P", "2i", 0.3773, 0.868, 0.8706], ["P", "2i", 0.396, 0.2666, 0.644], ["P", "2i", 0.4598, 0.65, 0.1531], ["P", "2i", 0.4456, 0.0375, 0.2592], ["H", "2i", 0.2275, 0.1222, 0.8924]], "relaxed_in": "r²SCAN+rVV10", "starting_structure": "a guess, made by putting other elements into another crystal's structure, and relaxing or resizing it with learned potentials"}, "ground_state": {"method": "r²SCAN+rVV10", "program": "our DFT code", "energy_above_hull_meV_per_atom": 0, "magnetic_order": "none"}, "run_times": {"this_property": ["Our DFT code, r²SCAN+rVV10 single point with Bader charges (32 atoms, 72 k-points): 62 s on 16 vCPUs (Intel Xeon)."]}}